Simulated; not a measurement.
{"material": "Pcca BiGaO₃(001) on Cm InGa₃N₄(010) [wurtzite (11-20)]", "family": "junctions of semiconductors and insulators", "design": {"substrate": "InGa3N4", "film": "BiGaO3", "fit": 1}, "method": "One abrupt interface between two stoichiometric slabs in vacuum, at 0 K, with the film strained to the substrate. Indices are on the axes of each space group's standard setting. Each crystal was relaxed beforehand in r²SCAN+rVV10 in VASP. The learned potential PET-MAD ranked its faces and endings, and with D3 chose the arrangement, and but for magnetic metals and some other magnets set the film's thinning and inner displacements and each slab's far face, which DFT holds as they are. r²SCAN+rVV10 in our DFT code (PAW, 480 eV, dipole correction) relaxed up to 6 Å on each side of the interface, and the same atoms of each slab alone, for up to three pairs of endings. The values are those of the pair with the highest work of separation less the cost of its two cuts, which is the potential's less what the bare slabs gain in DFT. Band edges are those of the unstrained bulk crystals in HSE06, plus any spin–orbit shift from r²SCAN in VASP, lined up by the atoms' potentials in each slab's middle, and followed to the interface along any field there.", "check_against_measurements": {"summary": "The valence offsets were compared with published measurements on 103 pairs, whatever face was measured, and the conduction offsets on 40, many of them derived from measured gaps. They were 0.91 and 0.93 eV off (root mean square). Half of the valence offsets were within 0.38 eV, but 19 missed by over 1 eV, and the worst by 3.9 eV. Sorted afterwards, those with a face that is said to be made neutral by a partly filled plane, or with a warning of a field, did no better than predicting no change, and those with a gap of over 6 eV were about 1.2 eV off. The work and the dipole are unchecked. About a fifth of the library was added after this comparison: most of its magnets, ordered alloys and semimetals, every crystal of over 24 atoms, and those with Pr, Nd or a noble gas.", "properties": {"valence offset": {"bar": "missed, with a mean error in a change of 0.92 eV, against a bar of 0.35 and 1.76 for predicting no change", "least_change_taken_as_resolved": "0.95 eV"}, "conduction offset": {"bar": "missed, with a mean error in a change of 0.70 eV, against a bar of 0.35 and 1.42 for predicting no change", "least_change_taken_as_resolved": "0.95 eV"}}}, "known_limit": "Our DFT code often warns that a k-mesh, which is shifted off Γ, lacks the crystal's symmetry. For 107 bulk crystals with that warning, the HSE06 gaps were within 0.1 eV of VASP's. Its effect on the slabs is untested.", "warnings": ["InGa₃N₄ is a small ordered cell, which stands for a crystal whose mixed atoms are usually disordered. Its gap and band edges may differ from a random one's by a few tenths of an eV.", "Nothing tests how far the two crystals would react in time, or whether this interface could be grown. Other faces, endings or oxygen contents can give very different values."], "caution": "Some of these results are doubtful; see the notes after them.", "substrate": {"formula": "InGa3N4", "space_group": "Cm", "lattice_lengths_A": [12.058, 3.263, 5.677], "face": "(010)", "cells_in_the_ending": 1, "outer_planes_before_relaxing": "InGa₃N₄, InGa₃N₄ at 1.6 Å", "on_the_relaxed_bare_face": "each element's outermost atom lies at a depth of 0.0 Å for N, 0.1 Å for In and 0.4 Å for Ga", "hse06_gap_eV": 2.19, "r2scan_rvv10_gap_without_spin_orbit_coupling_eV": 1.36, "spin_orbit_coupling_included": true, "bare_ionisation_energy_eV": 6.17, "bare_electron_affinity_eV": 3.99}, "film": {"formula": "BiGaO3", "space_group": "Pcca", "lattice_lengths_A": [5.413, 5.143, 9.878], "face": "(001)", "cells_in_the_ending": 1, "outer_planes_before_relaxing": "O, BiGa at 1.2 Å, O₂ at 2.0 Å, O₂ at 3.0 Å (the cut goes through a plane of O₂, and leaves it partly filled, with O)", "on_the_relaxed_bare_face": "each element's outermost atom lies at a depth of 0.0 Å for O, 1.0 Å for Bi and 1.3 Å for Ga", "note": "The lattice lengths are the unstrained crystal's, and the bare levels the strained film's.", "hse06_gap_eV": 2.94, "r2scan_rvv10_gap_without_spin_orbit_coupling_eV": 2.34, "spin_orbit_coupling_included": true, "bare_ionisation_energy_eV": 7.14, "bare_electron_affinity_eV": 4.2}, "fit": "2 cells of BiGaO₃(001) on 1 of InGa₃N₄(010), with [100] along [001], in 60.5 Å² and 192 atoms; the film is strained by +4.9% and +3.6% in the plane and −4.9% along its normal", "values": {"valence_offset_eV": -0.47, "conduction_offset_eV": 0.28, "work_of_separation_J_per_m2": 1.77, "shortest_distance_across_A": 1.91, "interface_dipole_eV": 0.5, "alignment": "straddling (type I), with the lower conduction edge in InGa₃N₄ and the higher valence edge in InGa₃N₄"}, "standard_errors": {}, "definitions": {"valence_offset_eV": "The film's valence edge less the substrate's.", "conduction_offset_eV": "The film's conduction edge less the substrate's.", "work_of_separation_J_per_m2": "The energy to part the interface into two relaxed slabs, with the film still strained.", "shortest_distance_across_A": "The shortest distance between an atom of the substrate and one of the film.", "interface_dipole_eV": "How far joining raises the film's levels against the substrate's, from where a common vacuum level puts them."}, "search": ["the learned potential PET-MAD, with D3's dispersion, relaxed 32 placings, and has a work of separation of 1.71 J/m² for this one", "InGa₃N₄ ends, before relaxing and in one cell of its face, in InGa₃N₄, InGa₃N₄ at 1.6 Å", "BiGaO₃ ends, before relaxing and in one cell of its face, in O, BiGa at 1.2 Å, O₂ at 2.0 Å, O₂ at 3.0 Å (the cut goes through a plane of O₂, and leaves it partly filled, with O)", "InGa₃N₄'s indices are on its ordered cell's axes, and its (010) is the (11-20) face of its parent wurtzite"], "other_endings": [], "bonding": "shortest distance across 1.91 Å (O–Ga, the film's atom first); contacts within 1.17 times their covalent radii and 0.7 Å of both atoms' shortest: O–Ga 5.0 per nm² at 1.91–1.95 Å, Ga–N 3.3 per nm² at 1.95 Å, O–In 1.7 per nm² at 2.18 Å, Bi–N 3.3 per nm² at 2.30–2.45 Å", "structure": {"cell_A": [[5.677, 0.0, 0.0], [0.051, 10.665, 0.0], [0.0, 0.0, 56.0]], "symbols": "In Ga Ga Ga N N N N In Ga Ga Ga N N N N In Ga Ga Ga N N N N In Ga Ga Ga N N N N In Ga Ga Ga N N N N In Ga Ga Ga N N N N In Ga Ga Ga N N N N In Ga Ga Ga N N N N In Ga Ga Ga N N N N In Ga Ga Ga N N N N In Ga Ga Ga N N N N In Ga Ga Ga N N N N In Ga Ga Ga N N N N In Ga Ga Ga N N N N O Ga Bi O O O O Bi Ga O O Ga Bi O O O O Bi Ga O O Ga Bi O O O O Bi Ga O O Ga Bi O O O O Bi Ga O O Ga Bi O O O O Bi Ga O O Ga Bi O O O O Bi Ga O O Ga Bi O O O O Bi Ga O O Ga Bi O O O O Bi Ga O", "substrate_atoms": 112, "positions_from_the_learned_potential_A": [[2.76, 5.26, 7.61], [1.18, 2.55, 7.91], [2.64, 10.59, 7.88], [1.16, 7.87, 7.96], [2.9, 3.23, 7.67], [0.99, 0.77, 7.46], [2.8, 8.75, 7.8], [0.87, 6.09, 7.61], [5.63, 0.02, 9.13], [3.83, 8.04, 9.27], [5.7, 5.36, 9.2], [3.82, 2.66, 9.25], [5.69, 8.57, 9.33], [3.92, 6.1, 9.16], [0.02, 3.35, 9.26], [3.65, 0.7, 9.27], [2.88, 5.35, 10.86], [0.97, 2.7, 10.93], [2.79, 0.01, 10.91], [0.98, 7.96, 10.94], [2.87, 3.22, 10.9], [1.02, 0.77, 10.84], [2.85, 8.67, 10.92], [0.86, 6.0, 10.88], [0.0, 0.0, 12.52], [3.82, 8.04, 12.52], [5.67, 5.35, 12.52], [3.78, 2.62, 12.52], [0.04, 8.54, 12.52], [3.91, 6.12, 12.52], [5.66, 3.35, 12.52], [3.67, 0.67, 12.52], [2.87, 5.33, 14.15], [0.95, 2.71, 14.15], [2.81, 0.02, 14.15], [0.97, 7.96, 14.15], [2.86, 3.21, 14.15], [1.05, 0.78, 14.15], [2.85, 8.68, 14.15], [0.86, 6.0, 14.15], [0.0, 0.0, 15.78], [3.82, 8.04, 15.78], [5.67, 5.35, 15.78], [3.78, 2.62, 15.78], [0.04, 8.54, 15.78], [3.91, 6.12, 15.78], [5.66, 3.35, 15.78], [3.67, 0.67, 15.78], [2.87, 5.33, 17.41], [0.95, 2.71, 17.41], [2.81, 0.02, 17.41], [0.97, 7.96, 17.41], [2.86, 3.21, 17.41], [1.05, 0.78, 17.41], [2.85, 8.68, 17.41], [0.86, 6.0, 17.41], [0.0, 0.0, 19.05], [3.82, 8.04, 19.05], [5.67, 5.35, 19.05], [3.78, 2.62, 19.05], [0.04, 8.54, 19.05], [3.91, 6.12, 19.05], [5.66, 3.35, 19.05], [3.67, 0.67, 19.05], [2.87, 5.33, 20.68], [0.95, 2.71, 20.68], [2.81, 0.02, 20.68], [0.97, 7.96, 20.68], [2.86, 3.21, 20.68], [1.05, 0.78, 20.68], [2.85, 8.68, 20.68], [0.86, 6.0, 20.68], [0.0, 0.0, 22.31], [3.82, 8.04, 22.31], [5.67, 5.35, 22.31], [3.78, 2.62, 22.31], [0.04, 8.54, 22.31], [3.91, 6.12, 22.31], [5.66, 3.35, 22.31], [3.67, 0.67, 22.31], [2.87, 5.33, 23.94], [0.95, 2.71, 23.94], [2.81, 0.02, 23.94], [0.97, 7.96, 23.94], [2.86, 3.21, 23.94], [1.05, 0.78, 23.94], [2.85, 8.68, 23.94], [0.86, 6.0, 23.94], [0.03, 0.01, 25.62], [3.82, 8.04, 25.54], [5.68, 5.36, 25.57], [3.78, 2.63, 25.53], [0.04, 8.55, 25.57], [3.91, 6.11, 25.6], [5.65, 3.35, 25.54], [3.7, 0.67, 25.55], [2.89, 5.35, 27.28], [0.93, 2.7, 27.14], [2.88, 0.0, 27.19], [0.96, 7.98, 27.21], [2.79, 3.25, 27.09], [1.11, 0.78, 27.28], [2.84, 8.68, 27.15], [0.89, 6.02, 27.21], [0.09, 0.08, 28.98], [3.83, 8.01, 28.69], [5.69, 5.31, 28.77], [3.73, 2.59, 28.62], [5.66, 8.61, 28.79], [3.99, 6.1, 28.9], [5.53, 3.34, 28.66], [3.79, 0.69, 28.73], [5.05, 4.27, 48.54], [4.08, 3.54, 47.2], [0.48, 0.38, 47.54], [4.22, 1.73, 46.91], [2.57, 4.54, 46.73], [5.37, 4.45, 45.93], [1.33, 1.65, 45.51], [3.23, 0.66, 45.24], [0.6, 3.21, 44.83], [4.77, 2.59, 43.89], [1.93, 4.09, 43.87], [3.35, 3.33, 42.9], [0.49, 0.66, 42.59], [2.49, 1.87, 42.1], [4.21, 4.79, 42.1], [1.37, 4.79, 40.98], [5.32, 1.87, 40.98], [3.33, 0.66, 40.49], [0.51, 3.33, 40.18], [4.78, 4.07, 39.19], [1.93, 2.58, 39.19], [3.35, 3.33, 38.21], [0.49, 0.66, 37.89], [4.2, 1.87, 37.39], [2.5, 4.78, 37.39], [5.34, 4.78, 36.29], [1.36, 1.87, 36.29], [3.33, 0.66, 35.8], [0.51, 3.33, 35.47], [4.88, 2.5, 34.38], [1.99, 4.12, 34.61], [3.37, 3.4, 33.58], [0.34, 0.88, 33.1], [2.4, 2.05, 32.77], [4.22, 4.92, 32.96], [0.9, 5.1, 30.5], [5.35, 2.07, 31.41], [3.15, 0.76, 31.09], [0.76, 3.21, 30.38], [2.55, 2.74, 30.13], [5.08, 9.6, 48.54], [4.1, 8.87, 47.2], [0.51, 5.71, 47.54], [4.25, 7.06, 46.91], [2.6, 9.88, 46.73], [5.39, 9.78, 45.93], [1.36, 6.98, 45.51], [3.26, 5.99, 45.24], [0.62, 8.54, 44.83], [4.79, 7.93, 43.89], [1.95, 9.42, 43.87], [3.38, 8.66, 42.9], [0.52, 6.0, 42.59], [2.51, 7.2, 42.1], [4.24, 10.12, 42.1], [1.4, 10.12, 40.98], [5.35, 7.2, 40.98], [3.35, 5.99, 40.49], [0.54, 8.66, 40.18], [4.8, 9.41, 39.19], [1.95, 7.91, 39.19], [3.38, 8.66, 38.21], [0.52, 5.99, 37.89], [4.22, 7.21, 37.39], [2.53, 10.11, 37.39], [5.36, 10.11, 36.29], [1.38, 7.2, 36.29], [3.36, 5.99, 35.8], [0.54, 8.66, 35.47], [4.89, 7.84, 34.4], [1.99, 9.47, 34.6], [3.36, 8.73, 33.55], [0.33, 6.26, 33.19], [2.38, 7.4, 32.77], [4.2, 10.26, 32.94], [1.0, 10.3, 30.94], [5.3, 7.41, 31.56], [3.17, 6.04, 31.06], [0.82, 8.42, 30.54], [2.6, 8.02, 30.16]], "relaxed_positions_A": [[2.76, 5.26, 7.61], [1.18, 2.55, 7.91], [2.64, 10.59, 7.88], [1.16, 7.87, 7.96], [2.9, 3.23, 7.67], [0.99, 0.77, 7.46], [2.8, 8.75, 7.8], [0.87, 6.09, 7.61], [5.63, 0.02, 9.13], [3.83, 8.04, 9.27], [5.7, 5.36, 9.2], [3.82, 2.66, 9.25], [5.69, 8.57, 9.33], [3.92, 6.1, 9.16], [0.02, 3.35, 9.26], [3.65, 0.7, 9.27], [2.88, 5.35, 10.86], [0.97, 2.7, 10.93], [2.79, 0.01, 10.91], [0.98, 7.96, 10.94], [2.87, 3.22, 10.9], [1.02, 0.77, 10.84], [2.85, 8.67, 10.92], [0.86, 6.0, 10.88], [0.0, 0.0, 12.52], [3.82, 8.04, 12.52], [5.67, 5.35, 12.52], [3.78, 2.62, 12.52], [0.04, 8.54, 12.52], [3.91, 6.12, 12.52], [5.66, 3.35, 12.52], [3.67, 0.67, 12.52], [2.87, 5.33, 14.15], [0.95, 2.71, 14.15], [2.81, 0.02, 14.15], [0.97, 7.96, 14.15], [2.86, 3.21, 14.15], [1.05, 0.78, 14.15], [2.85, 8.68, 14.15], [0.86, 6.0, 14.15], [0.0, 0.0, 15.78], [3.82, 8.04, 15.78], [5.67, 5.35, 15.78], [3.78, 2.62, 15.78], [0.04, 8.54, 15.78], [3.91, 6.12, 15.78], [5.66, 3.35, 15.78], [3.67, 0.67, 15.78], [2.87, 5.33, 17.41], [0.95, 2.71, 17.41], [2.81, 0.02, 17.41], [0.97, 7.96, 17.41], [2.86, 3.21, 17.41], [1.05, 0.78, 17.41], [2.85, 8.68, 17.41], [0.86, 6.0, 17.41], [0.0, 0.0, 19.05], [3.82, 8.04, 19.05], [5.67, 5.35, 19.05], [3.78, 2.62, 19.05], [0.04, 8.54, 19.05], [3.91, 6.12, 19.05], [5.66, 3.35, 19.05], [3.67, 0.67, 19.05], [2.87, 5.33, 20.68], [0.95, 2.71, 20.68], [2.81, 0.02, 20.68], [0.97, 7.96, 20.68], [2.86, 3.21, 20.68], [1.05, 0.78, 20.68], [2.85, 8.68, 20.68], [0.86, 6.0, 20.68], [0.0, 0.0, 22.31], [3.82, 8.04, 22.31], [5.67, 5.35, 22.31], [3.78, 2.62, 22.31], [0.04, 8.54, 22.31], [3.91, 6.12, 22.31], [5.66, 3.35, 22.31], [3.67, 0.67, 22.31], [2.87, 5.33, 23.94], [0.95, 2.71, 23.94], [2.81, 0.02, 23.94], [0.97, 7.96, 23.94], [2.86, 3.21, 23.94], [1.05, 0.78, 23.94], [2.85, 8.68, 23.94], [0.86, 6.0, 23.94], [0.03, 0.01, 25.63], [3.82, 8.03, 25.54], [5.68, 5.36, 25.58], [3.78, 2.62, 25.53], [0.04, 8.55, 25.57], [3.92, 6.11, 25.6], [5.65, 3.34, 25.54], [3.7, 0.67, 25.55], [2.89, 5.35, 27.29], [0.94, 2.7, 27.14], [2.88, 0.0, 27.2], [0.96, 7.98, 27.21], [2.8, 3.25, 27.09], [1.11, 0.77, 27.29], [2.84, 8.67, 27.15], [0.89, 6.03, 27.22], [0.1, 0.08, 28.99], [3.84, 8.01, 28.69], [5.69, 5.3, 28.78], [3.74, 2.59, 28.61], [5.67, 8.61, 28.8], [4.0, 6.1, 28.9], [5.54, 3.33, 28.66], [3.8, 0.69, 28.73], [5.05, 4.28, 48.52], [4.07, 3.55, 47.18], [0.48, 0.39, 47.51], [4.21, 1.74, 46.89], [2.57, 4.55, 46.71], [5.36, 4.46, 45.9], [1.33, 1.66, 45.48], [3.23, 0.67, 45.22], [0.59, 3.22, 44.81], [4.76, 2.6, 43.86], [1.92, 4.1, 43.85], [3.35, 3.34, 42.88], [0.49, 0.67, 42.56], [2.48, 1.88, 42.08], [4.21, 4.8, 42.07], [1.37, 4.8, 40.95], [5.32, 1.88, 40.95], [3.32, 0.67, 40.47], [0.51, 3.34, 40.15], [4.77, 4.08, 39.16], [1.92, 2.59, 39.17], [3.34, 3.34, 38.19], [0.49, 0.67, 37.86], [4.19, 1.88, 37.37], [2.49, 4.79, 37.37], [5.33, 4.79, 36.27], [1.35, 1.88, 36.27], [3.32, 0.67, 35.77], [0.51, 3.34, 35.45], [4.88, 2.51, 34.36], [1.98, 4.13, 34.59], [3.37, 3.41, 33.57], [0.33, 0.87, 33.09], [2.4, 2.06, 32.75], [4.22, 4.92, 32.97], [0.91, 5.1, 30.5], [5.36, 2.06, 31.4], [3.15, 0.77, 31.09], [0.77, 3.21, 30.38], [2.56, 2.74, 30.12], [5.07, 9.61, 48.52], [4.1, 8.88, 47.18], [0.5, 5.72, 47.51], [4.24, 7.07, 46.89], [2.59, 9.88, 46.71], [5.39, 9.79, 45.9], [1.35, 6.99, 45.48], [3.25, 6.0, 45.22], [0.62, 8.55, 44.81], [4.79, 7.94, 43.86], [1.95, 9.43, 43.85], [3.37, 8.67, 42.88], [0.51, 6.01, 42.56], [2.51, 7.21, 42.08], [4.23, 10.13, 42.07], [1.39, 10.13, 40.95], [5.34, 7.21, 40.95], [3.35, 6.0, 40.47], [0.53, 8.67, 40.15], [4.8, 9.41, 39.16], [1.95, 7.92, 39.17], [3.37, 8.67, 38.19], [0.51, 6.0, 37.86], [4.22, 7.21, 37.37], [2.52, 10.12, 37.37], [5.36, 10.12, 36.27], [1.38, 7.21, 36.27], [3.35, 6.0, 35.77], [0.53, 8.67, 35.45], [4.88, 7.85, 34.38], [1.98, 9.48, 34.57], [3.36, 8.74, 33.53], [0.32, 6.26, 33.19], [2.37, 7.42, 32.75], [4.2, 10.27, 32.94], [1.0, 10.3, 30.95], [5.3, 7.41, 31.55], [3.17, 6.05, 31.05], [0.83, 8.42, 30.54], [2.61, 8.03, 30.15]], "largest_force_eV_per_A": 0.028}, "notes_on_the_results": {"warnings": ["BiGaO₃'s bare levels, and so the dipole, are those of its partly filled plane, and may be far from a real surface's. So may the line-up, where the crystals hardly bond."]}, "run_times": ["structure search with the learned potential PET-MAD and D3 (192 atoms): 415 s on 16 vCPUs (AMD EPYC).", "r²SCAN+rVV10 potentials and edges of a bulk crystal in our DFT code, 2 runs (8 to 20 atoms): 7 to 13 s each on 16 vCPUs (AMD EPYC).", "HSE06 band edges of a bulk crystal in our DFT code (8 atoms): 9 s on 16 vCPUs (Intel Xeon).", "HSE06 band edges of a bulk crystal in our DFT code (20 atoms): 26 s on 60 vCPUs (AMD EPYC).", "r²SCAN+rVV10 relaxation of a slab in our DFT code, 3 runs (80 to 192 atoms): 99 to 446 s each on 16 vCPUs (AMD EPYC, Intel Xeon).", "r²SCAN+rVV10 single point of a slab in our DFT code, 3 runs (80 to 192 atoms): 47 to 231 s each on 16 vCPUs (AMD EPYC, Intel Xeon)."]}